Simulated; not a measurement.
{"film": "amorphous In–Ga–Zn oxide (In:Ga:Zn = 3:1:2)", "defect": "an oxygen vacancy", "series": "Oxygen vacancies in amorphous In–Ga–Zn oxide (In:Ga:Zn = 3:1:2), from site to site", "method": "Plane-wave PAW DFT in our DFT code, at the one k-point (¼, ¼, ¼) and at the film's own fixed lattice. r²SCAN found the structures, with the middle of a smooth cutoff at 330 eV in the searches and then at 540 eV. HSE06, DD-PBE0 and HISS are single points at those structures, at 510 eV. DD-PBE0 has 1/ε∞ = 0.26 of exact exchange, by the film's calculated ε∞, and HISS is a double range-separated hybrid. An even number of electrons was relaxed without spin, and then tested for a lower magnetic state in r²SCAN, but in the hybrids only at saddles with a narrow gap. \"HSE06, relaxed\" is no single point, but has each structure converged again in HSE06. At each charge DFT relaxed starting structures about the site, and for a full shell that stayed there a learned potential proposed more. The lowest form at the site was taken, which needn't be the lowest in the cell. Where hops were searched, it then settled, step by step, into any lower minimum that it reaches with its electrons kept, either over less than 0.2 eV or, if that minimum is no hop away, by a way no higher than its lowest hop. Values are for the settled form unless they say otherwise. A vacancy lies at that O site of the perfect film which is left over when all O are matched to those by the least movement, so it can move while trapped electrons stay on some of the same metals. An ionised one often settles at another site, and its main level then includes that move. Annealing, which wasn't done, would let an ionised one find lower sites and the glass close up further about it, and so raise its levels. A hop moves an O or H by over 1.5 Å to another site, or changes what an H is bonded to. It keeps any trapped electrons at every minimum and saddle on its way, and in r²SCAN has a barrier back of at least 0.15 eV. Its barrier is r²SCAN's highest saddle over the start, with no zero-point energy or correction for images. Where it has several, those within 0.1 eV of that one were tested too, and some lower ones, as where its prefactor is large. Its rate adds the waiting time over any of them that lengthens the wait by a quarter or more in some method. An untested one may still be the slowest. A rate is along that one way, and counts no time in any minimum but the start. A hop's end may fall further. A single hop may be undone, so these aren't the activation energies of diffusion. Climbing-image nudged elastic bands (NEBs) ran towards the likeliest neighbouring minima. A saddle was sought at each hump, and any that converged was relaxed down both sides, until saddles, or NEBs with no hump, joined the two ends, or a few rounds had run. The lowest hops found are given, with each sort of end in turn. Rates are from harmonic transition-state theory with quantum modes and no thermal expansion, times Skodje and Truhlar's tunnelling factor for a parabolic barrier. A prefactor is one saddle's rate divided by exp(−barrier/kT), so it includes the zero-point energy, which the barrier leaves out. Every method's rate has r²SCAN's prefactor, in which any other mode within 15 cm⁻¹ of zero counts as 15. The modes are the whole cell's, at the lower cutoff. Structures and charges are r²SCAN's. In, Ga and Zn count as bonded to O within 2.65, 2.35 and 2.5 Å, and to H within 2.45, 2.2 and 2.25. A bond to O is broken or made if it passes that by 0.15 Å on both sides. Coordinates are in Å from the O, the vacant site, the H or the middle of two H.", "film's_making": "The film is modelled by 7 cubic, periodic and stoichiometric cells of 168 atoms, with no surface and no hydrogen of their own. A learned potential cooled each from a melt, at 10 K/ps from 1,900 to 700 K, at no pressure. 1 more of this film's cells was dropped for beginning to crystallise. r²SCAN relaxed the cells to zero pressure, though a cube keeps a shear stress of about 1 GPa, and aged them: it put a vacancy (neutral, and +2) or a proton at each O, or a hydride beside each metal atom, relaxed, undid that and relaxed again, and kept any form that was over 0.04 eV lower with no O–O or metal–metal bond. A wider search can still find lower ones. A sputtered or ALD film isn't made so, and its structure may differ.", "known_errors": "At 34 sites r²SCAN's search was repeated with twice the effort and another seed. Of their 50 lowest barriers, 37 stayed within 0.05 eV. The rest moved by a median of 24%, and three several-fold, mostly as the defect began in another form. At the full cutoff and with opposite finite differences, 12 hops' r²SCAN prefactors moved by 0.08 of a decade (root mean square; 20%), but the harmonic approximation itself wasn't tested. Converged again in cells eight times as large, in r²SCAN at the lower cutoff, 61 barriers moved by 0.10 eV (root mean square; 12% of their mean), and most where the defect rearranges the film widely. Nine more had saddles whose filled level lay over r²SCAN's conduction edge or within 0.3 eV of it, and at least four of those ionised. Even with their electrons kept at the defect, the nine fell by 25% on average (17% in HSE06 at those structures), and two by over 75%. At the same structures, 31 r²SCAN barriers differed in VASP by 0.05 eV (root mean square; 6%). Against the RPA at the same structures, 36 barriers of defects with H were on average 12% lower in r²SCAN, and 7 to 8% in HSE06 and DD-PBE0, while HISS's scattered by 12%. For 24 of bare vacancies, the root mean square difference was 5% in HSE06 and DD-PBE0, 10% in r²SCAN and 14% in HISS. ", "lab_check": "We found no measured barrier or rate that is known to be this defect's, so these values are unchecked. Models of films' anneals and transistors' drift that were built on like calculations have missed their tests against measurements.", "cell": {"atoms": "In36 Ga12 Zn24 O96", "side_Å": 13.01, "film's_density_g/cm³": 6.19}, "site": "cell 5, site 79 (InZn3), an O that was chosen at random, apart from its cell's others", "charges": [{"charge": "+2", "start": {"vacant_O_site_in_the_perfect_film": {"its_metals_(and_how_many_O_each_has)": "Zn at 1.97 Å (4 O), Zn at 1.99 Å (5 O), In at 2.09 Å (5 O), Zn at 2.17 Å (6 O)", "Bader_charge_e": -1.27, "electron's_potential_energy_over_the_mean_at_O_eV": 0.36}}, "search": "13 relaxations at neighbouring places, 26 NEBs and 23 saddles", "hops": [{"hop": "the vacancy moves", "saddles_on_the_way": 1, "film's_change": {"furthest_move": "O by 2.62 Å", "move_over_0.5_Å": "3 O, 1 Zn and 1 Ga", "bonds_broken": "2 In–O, 1 Ga–O and 2 Zn–O", "bonds_made": "1 In–O, 1 Ga–O and 2 Zn–O"}, "saddle": {"its_unstable_mode_moves_most": "O", "moving_O's_metals": "Zn at 1.88 Å (4 O), Zn at 1.91 Å (5 O), Zn at 1.97 Å (4 O)", "atoms_within_3.5_Å_of_the_moving_O_xyz": "O 0.00 0.00 0.00; Zn -1.19 -1.29 0.66; Zn 0.13 1.76 0.71; Zn 1.36 0.29 -1.39; O 1.93 -1.67 -1.17; O 2.36 1.74 -0.42; In 1.98 -2.05 0.87; O 0.01 -2.72 1.24; O -1.43 -2.46 -1.07; O -1.55 1.91 1.78; O -0.17 3.07 -0.70; O 1.41 1.81 2.24; O -2.86 -0.83 1.60; In -3.10 1.36 0.48", "imaginary_wavenumber_cm⁻¹": 118}, "end": {"metals_about_the_emptied_site": "InGaZn2"}, "end_over_the_start_eV": {"r²SCAN": -0.63, "HSE06": -0.66, "DD-PBE0": -0.66, "HISS": -0.7}, "barrier_eV": {"r²SCAN": 0.29, "HSE06": 0.36, "DD-PBE0": 0.36, "HISS": 0.4, "HSE06, relaxed": 0.37}, "barrier's_range_across_methods": {"eV": 0.11, "percent_of_their_mean": 31}, "zero-point_change_eV": -0.01, "rates": {"100 °C": {"prefactor_THz": 1.7, "log10_of_the_rate_per_second": {"r²SCAN": 8.3, "HSE06": 7.4, "DD-PBE0": 7.3, "HISS": 6.8, "HSE06, relaxed": 7.2}, "range_in_decades": 1.5}, "250 °C": {"prefactor_THz": 1.6, "log10_of_the_rate_per_second": {"r²SCAN": 9.4, "HSE06": 8.8, "DD-PBE0": 8.7, "HISS": 8.4, "HSE06, relaxed": 8.6}, "range_in_decades": 1.1}, "400 °C": {"prefactor_THz": 1.6, "log10_of_the_rate_per_second": {"r²SCAN": 10.1, "HSE06": 9.5, "DD-PBE0": 9.5, "HISS": 9.2, "HSE06, relaxed": 9.4}, "range_in_decades": 0.8}}, "notes": ["At the end, relaxing in HSE06 led to another structure, with a move of 0.7 Å, so that has no value."]}, {"hop": "the vacancy moves", "saddles_on_the_way": 1, "film's_change": {"furthest_move": "O by 2.67 Å", "move_over_0.5_Å": "4 O, 1 In and 2 Zn", "bonds_broken": "1 In–O and 3 Zn–O", "bonds_made": "1 In–O and 3 Zn–O"}, "saddle": {"its_unstable_mode_moves_most": "O", "moving_O's_metals": "Zn at 1.91 Å (5 O), Zn at 1.96 Å (5 O), In at 1.98 Å (4 O)", "atoms_within_3.5_Å_of_the_moving_O_xyz": "O 0.00 0.00 0.00; Zn 1.69 0.88 -0.02; Zn 0.29 -1.91 0.35; In -1.78 0.69 -0.50; O 2.13 -1.16 1.02; O -1.47 -1.92 1.35; O 1.20 2.44 -1.11; In -1.48 -0.27 2.65; O -2.60 1.13 1.54; O -0.03 -2.98 -1.55; Ga 2.12 -0.20 2.61; O -1.84 2.58 -1.29; O 0.47 -0.55 3.36; O 2.73 1.28 1.69", "imaginary_wavenumber_cm⁻¹": 65}, "end": {"metals_about_the_emptied_site": "In3Zn"}, "end_over_the_start_eV": {"r²SCAN": 0.27, "HSE06": 0.16, "DD-PBE0": 0.16, "HISS": 0.13, "HSE06, relaxed": 0.17}, "barrier_eV": {"r²SCAN": 0.54, "HSE06": 0.39, "DD-PBE0": 0.39, "HISS": 0.27, "HSE06, relaxed": 0.4}, "barrier's_range_across_methods": {"eV": 0.27, "percent_of_their_mean": 68}, "zero-point_change_eV": 0.02, "rates": {"100 °C": {"prefactor_THz": 4.0, "log10_of_the_rate_per_second": {"r²SCAN": 5.3, "HSE06": 7.3, "DD-PBE0": 7.4, "HISS": 9.0, "HSE06, relaxed": 7.1}, "range_in_decades": 3.7}, "250 °C": {"prefactor_THz": 5.0, "log10_of_the_rate_per_second": {"r²SCAN": 7.5, "HSE06": 8.9, "DD-PBE0": 9.0, "HISS": 10.1, "HSE06, relaxed": 8.8}, "range_in_decades": 2.6}, "400 °C": {"prefactor_THz": 5.5, "log10_of_the_rate_per_second": {"r²SCAN": 8.7, "HSE06": 9.8, "DD-PBE0": 9.8, "HISS": 10.7, "HSE06, relaxed": 9.7}, "range_in_decades": 2.0}}}, {"hop": "the vacancy moves", "saddles_on_the_way": 1, "film's_change": {"furthest_move": "O by 2.37 Å", "move_over_0.5_Å": "3 O, 1 Zn and 2 In", "bonds_broken": "2 In–O and 3 Zn–O", "bonds_made": "3 In–O"}, "saddle": {"its_unstable_mode_moves_most": "O", "moving_O's_metals": "Zn at 1.84 Å (3 O), Zn at 1.92 Å (4 O)", "atoms_within_3.5_Å_of_the_moving_O_xyz": "O 0.00 0.00 0.00; Zn 0.14 0.37 -1.80; Zn 0.91 0.14 1.68; O -0.86 0.42 2.51; In -0.93 2.39 0.93; In 0.03 -2.68 0.68; O 1.75 -1.67 1.63; O -2.45 -0.61 -1.69; O -1.06 1.77 -2.41; O -2.72 1.74 0.15; Ga -2.63 1.23 -1.65; O 1.34 -0.31 -3.10; O 2.61 0.96 2.11", "imaginary_wavenumber_cm⁻¹": 212}, "end": {"metals_about_the_emptied_site": "In2Zn2"}, "end_over_the_start_eV": {"r²SCAN": -0.38, "HSE06": -0.53, "DD-PBE0": -0.54, "HISS": -0.7, "HSE06, relaxed": -0.52}, "barrier_eV": {"r²SCAN": 0.87, "HSE06": 0.9, "DD-PBE0": 0.9, "HISS": 0.9, "HSE06, relaxed": 0.91}, "barrier's_range_across_methods": {"eV": 0.04, "percent_of_their_mean": 5}, "zero-point_change_eV": 0.0, "rates": {"100 °C": {"prefactor_THz": 15.0, "log10_of_the_rate_per_second": {"r²SCAN": 1.5, "HSE06": 1.0, "DD-PBE0": 1.0, "HISS": 1.1, "HSE06, relaxed": 0.9}, "range_in_decades": 0.6}, "250 °C": {"prefactor_THz": 16.0, "log10_of_the_rate_per_second": {"r²SCAN": 4.9, "HSE06": 4.5, "DD-PBE0": 4.5, "HISS": 4.6, "HSE06, relaxed": 4.4}, "range_in_decades": 0.4}, "400 °C": {"prefactor_THz": 17.0, "log10_of_the_rate_per_second": {"r²SCAN": 6.7, "HSE06": 6.5, "DD-PBE0": 6.5, "HISS": 6.5, "HSE06, relaxed": 6.4}, "range_in_decades": 0.3}}}]}, {"charge": "0", "start": {"vacant_O_site_in_the_perfect_film": {"its_metals_(and_how_many_O_each_has)": "Zn at 1.97 Å (4 O), Zn at 1.99 Å (5 O), In at 2.09 Å (5 O), Zn at 2.17 Å (6 O)", "Bader_charge_e": -1.27, "electron's_potential_energy_over_the_mean_at_O_eV": 0.36}, "trapped_electrons": {"of_the_highest_filled_level": "In with 3 O has 23% (and gains 0.73 e), Zn with 4 O has 7% (and gains 0.13 e), Zn with 4 O has 5% (and gains 0.10 e)", "closest_of_those_metals": "In–Zn at 2.88 Å, against 3.14 in the perfect film"}}, "search": "14 relaxations at neighbouring places, 13 NEBs and 14 saddles", "ionising": "It can give electrons to the conduction band. In r²SCAN the lowest such way found has its top 0.02 eV over the start. That is only an upper bound, and has no rate, since the band lies well over its true edge at this k-point.", "hops": "None with a converged saddle and its electrons trapped all the way was found within about 3.5 eV, which doesn't show that there is none."}], "note_on_the_runs": "A run of rough relaxations has up to four, with the time of all and the steps of the longest.", "run_times": ["rough r²SCAN relaxations of a search, in our DFT code, 8 runs (167 atoms): 115 to 463 s each on 8 vCPUs (AMD EPYC).", "rough r²SCAN bands, with their saddles and descents, in our DFT code, 39 runs (167 atoms): 133 to 1,916 s each on 8 vCPUs (AMD EPYC, Intel Xeon).", "r²SCAN saddle search and single point, in our DFT code, 4 runs (167 atoms): 244 to 391 s each on 8 vCPUs (AMD EPYC).", "single points in HSE06, DD-PBE0, HISS, with the search for lower states, in our DFT code, 6 runs (167 atoms): 40 to 52 s each on one H200.", "HSE06 saddle search and single point, in our DFT code, 3 runs (167 atoms): 31 to 57 s each on one H200.", "r²SCAN relaxation and single point, in our DFT code, 3 runs (167 atoms): 207 to 498 s each on 8 vCPUs (AMD EPYC).", "HSE06 relaxation and single point, in our DFT code, 3 runs (167 atoms): 21 to 44 s each on one H200.", "the whole cell's rough r²SCAN force constants, by finite differences, in our DFT code, 4 runs (167 atoms): 165 to 204 s each on one H200."]}